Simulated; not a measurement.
{"formula": "KTc2Cl11", "space_group": "P-1", "property": "orbital make-up of the electronic states", "method": {"name": "r²SCAN+rVV10, with Löwdin's projections of the states", "program": "our DFT code", "known_error": "In our tests on 61 crystals, our DFT code and VASP agreed within 0.05 eV on a centre and 1 point on a share nine times in ten, but another choice of orbitals often changes a share by 10 to 60% of itself, and typically moves a centre by 0.1 eV, or by 0.3 for an early metal's d and 0.7 for a metal's p."}, "notes": ["Our DFT code projects the states on free atoms' orbitals, made orthogonal by Löwdin's method, and our own script averages over energy, so counts and shares are approximate.", "A shell's centre is the mean energy of the middle 80% of its filled states, over all its element's atoms, and its marks are the means around their 10% and 90% points. Its count includes its share of the bonds, so a formally empty shell has one too.", "Energies are from the Fermi level, and states are counted down to −12 eV, or −17 for K 3p and Cl 3p. A shell may have gaps between its marks, so its centre is a mean and needn't be a level. Weight in a distant band can pull a mark far out, and the centre too.", "Densities of states are of both spins, and are converged to about 5%, except beside narrow peaks and in dips. Those at the Fermi level are averaged over about 0.1 eV, so beside a steep edge they take in its tail.", "The empty d shell of K isn't projected on, though those of Ca, Sr and Ba are. So the other atoms' figures take in part of that weight, and can read up to about a fifth higher than they would beside one of those three.", "The rest of the states lies in shells that aren't named, such as most elements' outer s, or in no orbital, as between the atoms. Most metals' empty p shells aren't projected on, so their neighbours' counts and shares take in part of that weight.", "The remaining notes are on the crystal's structure and ground state.", "Without a U, r²SCAN+rVV10 can turn an insulating oxide or halide with moments into a metal.", "r²SCAN+rVV10 can give a metal moments that are too large, or that the real one lacks, and can choose the wrong order."], "caution": "The crystal's structure or ground state is in some doubt; see the notes after the results.", "structure": {"cell": {"a": 6.579, "b": 6.754, "c": 16.302, "alpha": 77.77, "beta": 76.66, "gamma": 80.62}, "sites": [["K", "2i", 0.2609, 0.2716, -0.0118], ["Tc", "2i", 0.1625, 0.6626, 0.4092], ["Tc", "2i", 0.3416, 0.8406, 0.8321], ["Cl", "2i", 0.0453, 0.4997, 0.3247], ["Cl", "2i", 0.0772, 0.6432, 0.8386], ["Cl", "2i", 0.1059, 0.1328, 0.8256], ["Cl", "2i", 0.0792, 0.9718, 0.3374], ["Cl", "2i", 0.2, 0.3224, 0.5028], ["Cl", "2i", 0.236, 0.7881, 0.987], ["Cl", "2i", 0.2569, 0.783, 0.5138], ["Cl", "2i", 0.4395, 0.8821, 0.688], ["Cl", "2i", 0.4059, 0.9719, 0.1535], ["Cl", "2i", 0.423, 0.4534, 0.1505], ["Cl", "2i", 0.4953, 0.6143, 0.3387]], "relaxed_in": "r²SCAN+rVV10", "starting_structure": "a guess, made by putting other elements into another crystal's structure, and relaxing or resizing it with learned potentials"}, "values": {"filled_shells": {"K 3p": {"electrons_per_atom": 6.0, "centre_eV": -12.03, "lower_mark_eV": -12.1, "upper_mark_eV": -12.0}, "Tc 4d": {"electrons_per_atom": 5.1, "centre_eV": -3.57, "lower_mark_eV": -5.0, "upper_mark_eV": -0.4}, "Cl 3p": {"electrons_per_atom": 5.3, "centre_eV": -2.46, "lower_mark_eV": -4.6, "upper_mark_eV": -0.9}}, "states_at_the_fermi_level_per_eV_per_atom": 0.5, "mean_states_per_eV_per_atom_in_ranges_from_the_fermi_level": {"−1.5 to 0 eV": 0.96, "−0.3 to 0 eV": 0.46, "0 to 0.3 eV": 0.44, "0 to 1.5 eV": 0.26}, "shares_at_the_fermi_level_percent": {"Cl 3p": 60, "Tc 4d": 39, "the rest": 1}, "states_at_the_fermi_level_per_eV_per_atom_of_its_element": {"Tc 4d": 1.36, "Cl 3p": 0.39}}, "ground_state": {"method": "r²SCAN+rVV10", "program": "our DFT code", "energy_above_hull_meV_per_atom": 28, "magnetic_order": "ferromagnetic", "kind_of_order_is_decided_in_this_method": false}, "notes_on_the_results": {"notes": ["Within 1.5 eV of the Fermi level the density of states, per eV and atom and averaged over about 0.1 eV, is highest (1.81) at −1.05 eV. It stays above half of that from −2.18 to −0.78 eV, which reaches beyond those 1.5 eV. Unaveraged, it is under 0.002, as in a gap or a very light band, from about +0.37 to +1.02 eV.", "The remaining notes are on the crystal's structure and ground state.", "The crystal's relaxation moved far from the starting structure.", "The magnetic order is undecided, since the lowest states are too close to rank with confidence.", "The ground state's Fermi level lies about 0.3 eV below a gap of about 0.7 eV, with 4 holes between them for every 28 atoms."]}, "run_times": {"this_property": ["Our DFT code, r²SCAN+rVV10 single point with density of states (28 atoms, 108 k-points, 550-point k-mesh for the density of states, spin-polarised): 6.3 min on 16 vCPUs (AMD EPYC)."]}}